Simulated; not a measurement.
{"property": "cleavage with guests", "host": "MoSi2", "host_structure": "C11b", "plane": "(0 0 1)", "guest": "O between sites", "coverage": "2.44 per nm², which is 1 in 4 of the plane's own cells", "series": ["The cleavage of C11b MoSi2 on (0 0 1), with guests between sites, 1 in 4 cells", "The cleavage of C11b MoSi2 on (0 0 1), with O between sites"], "definition": "The guests lie in an ordered sheet at the cut. The work of separation is the energy to part the crystal at a cut, per unit area, and so is the sum of the two new faces' energies. The rigid one moves the two sides apart with no atom relaxed, and the traction is its slope with the opening. The relaxed work's change for each guest is the guest's energy on the new face less that in the crystal, which is the segregation energy in Rice and Wang's theory of embrittlement. A negative one weakens the crystal. The number of guests is fixed, as in a fast fracture, and every cell is neutral. The relaxed work takes them from their lowest form in the crystal to their lowest on a face, and the rigid one parts the crystal as it has relaxed around them. The rigid values are those of one cut. The cut one layer further along, or one that leaves the guests on the other half, can be weaker. Other defects of the same atoms in the crystal, such as a guest on a host atom's site, with that atom pushed out, weren't searched, and may be lower. The z axis is the plane's normal, so a slab's upper face is (0 0 1).", "method": "r²SCAN in VASP 6.6.1 (a patched build), on 36 sites that are 11.7 Å thick, in a cell of 6.40 × 6.40 Å, with about 12.5 Å of vacuum once they're apart. The learned potential PET-MAD ranked the plane's cuts, of which r²SCAN's lowest was taken, and searched the clean faces for a reconstruction in this cell. It then relaxed the guest from a grid over the faces and from just under them, and from the crystal's empty spheres near the cut, in 133 relaxations. r²SCAN relaxed the lowest forms, and every value and structure here is DFT's. In the crystal the plane's lattice and the cell's lean were held, and its height relaxed on the coarser mesh, so the traction at no opening isn't quite zero. The guest was given no moment of its own in its relaxations. In the guest's relaxations, the host's own atoms were given moments only on a face whose clean form has some. Proposed forms in which a layer peels off were left out, since in a metastable crystal they begin another phase. So were clean faces on which the search's heat or hard shakes had put an atom on another element's site, or sunk one metal below another, which takes diffusion. The slab's middle, with 12 of its atoms, was held as in the crystal. The rest was relaxed on 16 k-points, and the energy is on 49 k-points, with Methfessel–Paxton smearing of 0.2 eV and, where its faces differ, a dipole correction. A relaxation had that only if the slab has a gap and its two vacuum levels differ by over 1 eV. The closed cell has the same points in the plane, and its cut was opened by lengthening its third vector, with fewer points along that as it opens, which can move the curve's tail by up to 3% of the work. All values are from plane waves to 600 eV and the PAW datasets Mo_sv_GW, Si and O_GW_new. Stresses were corrected for the basis's Pulay stress. Moments, parallel on each face, were tried on any d elements among the atoms that lose bonds. A magnetic state is given if it's over 4 meV lower, so where moments are just setting in, a traction can be too high by a few per cent of the peak. PBEsol, RPBE and r²SCAN+rVV10 repeated the key energies, and the traction at r²SCAN's peak, as single points on its structures, strained to their own lattices, but for r²SCAN+rVV10, which is on r²SCAN's. The other functionals had the starting moments of r²SCAN's magnetic states, and tried no others. Bader's charges are from critic2. Neighbours are listed out to 3.14 Å, or to 1.22 times the nearest one's distance if that is more, and gaps are those on the k-mesh. There is no spin–orbit coupling, zero-point motion or temperature.", "known_errors": "Values of this sort haven't been checked against measurements. In a few tests, a finer k-mesh, a thicker slab or single points in a second code, our DFT code, moved a guest's change in the relaxed work by about 0.01 eV, or under 1% of its cell's work. A harder search of 9 random cases moved none by over 0.01 eV. Those forms are included, but a face, or a guest on a site, may have a lower one too. The changes in the rigid work and the traction depend far more on the guest's form, and on how it lies to the cut: with N in AlN, two equally low forms give the first as 0.0 and −1.0 eV. ", "change_in_the_relaxed_work_eV_per_guest": {"r2SCAN": -3.93, "PBEsol": -3.92, "RPBE": -3.94, "r2SCAN+rVV10": -3.91}, "agreement_on_that_change": "The methods agree on the sign. They span 0.03 eV, or 1% of their mean size.", "change_in_the_relaxed_work_percent": {"r2SCAN": -31.2, "PBEsol": -29.2, "RPBE": -34.8, "r2SCAN+rVV10": -27.9}, "change_in_the_rigid_work_eV_per_guest": {"r2SCAN": -2.01, "PBEsol": -2.0, "RPBE": -2.24, "r2SCAN+rVV10": -1.97}, "change_in_the_peak_traction_percent": {"r2SCAN": -9.3, "PBEsol": -10.0, "RPBE": -12.3, "r2SCAN+rVV10": -8.8}, "agreement_on_the_traction's_change": "The methods agree on the sign. They span 3.5 percentage points, or 35% of their mean size.", "relaxed_work_of_separation_J_per_m2": {"with_guests": {"r2SCAN": 3.39, "PBEsol": 3.73, "RPBE": 2.83, "r2SCAN+rVV10": 3.95}, "clean": {"r2SCAN": 4.93, "PBEsol": 5.27, "RPBE": 4.35, "r2SCAN+rVV10": 5.48}}, "peak_traction_GPa": {"with_guests": {"r2SCAN": 32.1, "PBEsol": 32.3, "RPBE": 28.2, "r2SCAN+rVV10": 33.1}, "clean": {"r2SCAN": 35.4, "PBEsol": 35.8, "RPBE": 32.2, "r2SCAN+rVV10": 36.3}}, "cut": {"bonds_broken_in_the_cell": "8 Mo–Si of 2.62 Å, 16 Si–Si of 2.63 Å", "outermost_atoms": "4 Si on both faces", "gap_between_its_atomic_planes_ang": 1.33}, "perfect_crystal_r2SCAN": {"space_group": "I4/mmm (139)", "conventional_cell_to_which_the_indices_refer": {"a_ang": 3.202, "c_ang": 7.817}, "atoms": [{"element": "Si", "neighbours_ang": "1 Si at 2.575, 4 Mo at 2.605, 1 Mo at 2.621, 4 Si at 2.628", "bader_charge_e": -0.05}, {"element": "Mo", "neighbours_ang": "8 Si at 2.605, 2 Si at 2.621", "bader_charge_e": 0.09}]}, "guest_in_the_crystal_r2SCAN": {"distance_from_the_cut's_middle_ang": 0.34, "neighbours_ang": "1 Si at 1.607, 1 Si at 1.749, 1 Mo at 2.006, 2 Si at 2.490, 1 Si at 2.935, 2 Si at 2.983, 1 Mo at 3.004", "bader_charge_e": -1.68, "expansion_along_the_normal_ang": 0.22, "starts_on_the_coarser_mesh": [{"start": "one of the search's", "energy_eV": 0.19, "distance_from_the_cut's_middle_ang": 1.12, "neighbours_ang": "2 Si at 1.780, 2 Mo at 2.049, 2 Si at 2.540, 2 Si at 2.788"}, {"start": "one of the search's", "ended": "as the one given"}, {"start": "a shake of the best", "energy_eV": 0.0}], "structure": {"cell_ang": [[6.404, 0.0, 0.0], [0.0, 6.404, 0.0], [-1.601, -1.601, 11.948]], "atoms_ang": ["Si -0.020 -0.002 0.658", "Mo 1.601 -1.608 1.967", "Si -0.007 -0.019 3.303", "Si 1.603 -1.606 4.645", "Mo 3.190 -3.196 5.936", "Si 1.612 -1.597 7.245", "Si 3.229 -3.204 8.571", "Mo 4.865 -4.748 9.690", "Si 3.117 -3.123 11.202", "Si 0.009 3.204 1.107", "Mo 1.607 1.568 2.012", "Si -0.030 3.165 3.431", "Si 1.607 1.584 4.657", "Mo 3.197 -0.013 5.952", "Si 1.610 1.598 7.245", "Si 3.219 0.010 8.623", "Mo 4.802 -1.583 9.928", "Si 3.154 -0.056 11.291", "Si 3.191 -0.018 0.698", "Mo 4.778 -1.603 2.012", "Si 3.195 -0.015 3.330", "Si 4.793 -1.602 4.657", "Mo 6.419 -3.194 5.940", "Si 4.807 -1.599 7.245", "Si 6.419 -3.195 8.568", "Mo 8.030 -4.812 9.928", "Si 6.432 -3.182 11.191", "Si 3.207 3.175 0.658", "Mo 4.746 1.536 2.074", "Si 3.191 3.188 3.303", "Si 4.787 1.577 4.666", "Mo 6.417 -0.019 5.936", "Si 4.808 1.599 7.201", "Si 6.409 0.020 8.571", "Mo 8.003 -1.610 9.882", "Si 6.490 -0.093 11.202", "O -0.429 2.765 -0.376"]}}, "guest_on_a_face_r2SCAN": {"face": "upper", "height_over_the_host's_outermost_atom_ang": 1.1, "neighbours_ang": "2 Si at 1.750, 2 Mo at 2.951", "bader_charge_e": -1.53, "work_function_eV": {"upper_face": 4.88, "lower_face": 4.6}, "starts_on_the_coarser_mesh": [{"start": "one of the search's", "ended": "as the one given"}, {"start": "one of the search's", "energy_eV": 0.33, "face": "upper", "height_over_the_host's_outermost_atom_ang": 1.55, "neighbours_ang": "1 Si at 1.546"}, {"start": "a shake of the best", "energy_eV": 0.0}], "structure": {"cell_ang": [[6.404, 0.0, 0.0], [0.0, 6.404, 0.0], [0.0, 0.0, 22.9]], "atoms_ang": ["Si 0.001 -0.004 6.359", "Mo 1.602 -1.602 7.576", "Si 0.001 0.003 8.846", "Si 1.602 -1.602 10.159", "Mo 3.203 -3.203 11.446", "Si 1.602 -1.602 12.734", "Si 3.203 -3.150 14.071", "Mo 4.776 -4.804 15.238", "Si 3.203 -3.189 16.586", "Si 0.001 3.204 6.359", "Mo 1.603 1.600 7.567", "Si 0.001 3.198 8.846", "Si 1.602 1.600 10.159", "Mo 3.203 -0.001 11.446", "Si 1.602 1.600 12.734", "Si 3.203 -0.053 14.071", "Mo 4.861 -1.602 15.436", "Si 3.203 -0.014 16.586", "Si 3.203 -0.005 6.359", "Mo 4.804 -1.602 7.576", "Si 3.203 0.003 8.848", "Si 4.804 -1.602 10.159", "Mo 6.405 -3.203 11.446", "Si 4.804 -1.602 12.734", "Si 6.405 -3.195 14.045", "Mo 8.034 -4.804 15.238", "Si 6.405 -3.441 16.600", "Si 3.203 3.206 6.359", "Mo 4.804 1.600 7.567", "Si 3.203 3.197 8.848", "Si 4.804 1.600 10.159", "Mo 6.405 -0.001 11.446", "Si 4.804 1.600 12.734", "Si 6.405 -0.008 14.045", "Mo 7.949 -1.602 15.436", "Si 6.405 0.238 16.600", "O 0.001 1.600 17.698"]}}, "clean_slab_r2SCAN": {"work_function_eV": 4.6, "largest_move_from_the_crystal's_sites_ang": 0.11}, "rigid_opening_with_guests_r2SCAN": {"columns": ["opening_ang", "energy_J_per_m2", "traction_GPa"], "rows": ["0 | 0.0 | -0.36", "0.25 | 0.368 | 25.3", "0.45 | 0.95 | 31.5", "0.55 | 1.269 | 32.1", "0.65 | 1.587 | 31.6", "0.9 | 2.334 | 27.6", "1.4 | 3.367 | 13.4", "2.2 | 3.934 | 3.63", "apart | 4.254 | –"]}, "rigid_opening_clean_r2SCAN": {"columns": ["opening_ang", "energy_J_per_m2", "traction_GPa"], "rows": ["0 | 0.0 | 0.0", "0.25 | 0.401 | 27.4", "0.45 | 1.034 | 34.5", "0.58 | 1.489 | 35.4", "0.65 | 1.736 | 35.1", "0.9 | 2.577 | 31.8", "1.4 | 3.857 | 18.7", "2.2 | 4.687 | 5.09", "apart | 5.039 | –"]}, "run_times": ["r²SCAN relaxation of the crystal, in VASP (3 atoms): 440 s on 16 vCPUs (AMD EPYC).", "a search of cuts and their faces on the learned potential PET-MAD (9 atoms): 59 s on 16 vCPUs (Intel Xeon).", "r²SCAN relaxation of a slab, in VASP (9 atoms): 159 s on 16 vCPUs (Intel Xeon).", "r²SCAN trial of moments, in VASP (9 atoms): 284 s on 16 vCPUs (AMD EPYC).", "r²SCAN relaxation of a slab, from a shake, in VASP (9 atoms): 330 s on 16 vCPUs (AMD EPYC).", "a search of faces in a wider cell on the learned potential PET-MAD (36 atoms): 459 s on 16 vCPUs (AMD EPYC).", "r²SCAN relaxation of a slab, in VASP, 3 runs (36 to 37 atoms): 299 to 2,457 s each on 32 vCPUs (AMD EPYC, Intel Xeon).", "r²SCAN trial of moments, in VASP (36 atoms): 1,728 s on 32 vCPUs (AMD EPYC).", "r²SCAN relaxation of a slab, from a shake, in VASP, 2 runs (36 to 37 atoms): 1,356 to 1,895 s each on 32 vCPUs (AMD EPYC).", "a search of a guest's sites on the learned potential PET-MAD (36 atoms): 63 s on 16 vCPUs (Intel Xeon).", "r²SCAN single point of the closed cell, in VASP, 3 runs (36 to 37 atoms): 225 to 996 s each on 32 vCPUs (AMD EPYC, Intel Xeon).", "r²SCAN single point of a slab, in VASP, 4 runs (36 to 37 atoms): 482 to 2,821 s each on 32 vCPUs (AMD EPYC, Intel Xeon).", "r²SCAN single point of a partly opened cut, in VASP, 14 runs (36 to 37 atoms): 459 to 891 s each on 32 vCPUs (AMD EPYC, Intel Xeon).", "PBEsol relaxation of the crystal, in VASP (3 atoms): 74 s on 16 vCPUs (AMD EPYC).", "PBEsol single point of the closed cell, in VASP, 2 runs (36 to 37 atoms): 348 to 455 s each on 32 vCPUs (AMD EPYC).", "PBEsol single point of a slab, in VASP, 4 runs (36 to 37 atoms): 273 to 718 s each on 32 vCPUs (AMD EPYC, Intel Xeon).", "PBEsol single point of a partly opened cut, in VASP, 2 runs (36 to 37 atoms): 374 to 581 s each on 32 vCPUs (AMD EPYC).", "RPBE relaxation of the crystal, in VASP (3 atoms): 117 s on 16 vCPUs (AMD EPYC).", "RPBE single point of the closed cell, in VASP, 2 runs (36 to 37 atoms): 337 to 410 s each on 32 vCPUs (AMD EPYC, Intel Xeon).", "RPBE single point of a slab, in VASP, 4 runs (36 to 37 atoms): 384 to 747 s each on 32 vCPUs (AMD EPYC, Intel Xeon).", "RPBE single point of a partly opened cut, in VASP, 2 runs (36 to 37 atoms): 376 to 560 s each on 32 vCPUs (AMD EPYC, Intel Xeon).", "r²SCAN+rVV10 single point of the closed cell, in VASP, 2 runs (36 to 37 atoms): 371 to 576 s each on 32 vCPUs (AMD EPYC, Intel Xeon).", "r²SCAN+rVV10 single point of a slab, in VASP, 4 runs (36 to 37 atoms): 496 to 1,456 s each on 32 vCPUs (AMD EPYC, Intel Xeon).", "r²SCAN+rVV10 single point of a partly opened cut, in VASP, 2 runs (36 to 37 atoms): 942 to 1,019 s each on 32 vCPUs (AMD EPYC).", "a search of a guest's sites under the faces on the learned potential PET-MAD (36 atoms): 29 s on 16 vCPUs (Intel Xeon).", "a search of a guest's sites in the crystal on the learned potential PET-MAD (36 atoms): 136 s on 16 vCPUs (AMD EPYC).", "r²SCAN relaxation of the crystal with its guest, in VASP, 2 runs (37 atoms): 699 to 1,431 s each on 32 vCPUs (Intel Xeon).", "r²SCAN relaxation of the crystal with its guest, from a shake, in VASP (37 atoms): 2,061 s on 32 vCPUs (AMD EPYC)."]}